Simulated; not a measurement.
{"series": "Slip in WC-type WC", "what_changes": "the fault or slip", "about": "These values are gathered from the members' own records, and the series may have further members that aren't given here. A pair of members is compared in the methods that have both. The methods disagree on it if two put it in opposite orders, each by more than any stated margin, and it's otherwise too close to tell if one is within that margin. Signs are counted likewise. A percentage is null where the mean size is within the margin. Agreement between methods doesn't show that they're right.", "quantities": [{"quantity": "the highest energy on the straight path, in mJ/m²", "methods_and_checks": ["r²SCAN relaxed a member in the DFT code, with plane waves and PAW, and any other functional is a single point on that structure, scaled to its own volume but for HSE06 and TASK. The energy of slip hasn't been checked against measurements."], "members": [{"member": "slip by 1/3[1 1 -2 0] on (0 0 0 1)", "r2SCAN": 4533.0, "PBEsol": 4588.0, "RPBE": 4163.0, "LDA": 4699.0}, {"member": "slip by 1/3[2 -1 -1 0] on (0 1 -1 0)", "r2SCAN": 5107.0, "PBEsol": 4916.0, "RPBE": 4672.0, "LDA": 5006.0}, {"member": "slip by 1/3[2 -1 -1 0] on (0 1 -1 1)", "r2SCAN": 3619.0, "PBEsol": 3604.0, "RPBE": 3304.0, "LDA": 3686.0}, {"member": "slip by [0 0 0 1] on (0 1 -1 0)", "r2SCAN": 3077.0, "PBEsol": 3088.0, "RPBE": 2801.0, "LDA": 3140.0}], "agreement": {"margin": 5.0, "all methods": {"on_each_member's_sign": {"agree": 4, "disagree": 0}, "on_each_pair's_order": {"agree": 6, "disagree": 0}}, "PBEsol against r2SCAN": {"on_each_member's_sign": {"agree": 4, "disagree": 0}, "on_each_pair's_order": {"agree": 6, "disagree": 0}, "mean_difference": -35.0, "mean_absolute_difference_as_percent_of_the_mean_size": 1.7, "mean_absolute_difference_in_changes_between_members_as_percent_of_their_mean_size": 10.9}, "RPBE against r2SCAN": {"on_each_member's_sign": {"agree": 4, "disagree": 0}, "on_each_pair's_order": {"agree": 6, "disagree": 0}, "mean_difference": -349.0, "mean_absolute_difference_as_percent_of_the_mean_size": 8.5, "mean_absolute_difference_in_changes_between_members_as_percent_of_their_mean_size": 7.6}, "LDA against r2SCAN": {"on_each_member's_sign": {"agree": 4, "disagree": 0}, "on_each_pair's_order": {"agree": 6, "disagree": 0}, "mean_difference": 48.8, "mean_absolute_difference_as_percent_of_the_mean_size": 2.4, "mean_absolute_difference_in_changes_between_members_as_percent_of_their_mean_size": 11.5}}}, {"quantity": "the highest energy on the path that relaxes sideways, in mJ/m²", "methods_and_checks": ["r²SCAN relaxed a member in the DFT code, with plane waves and PAW, and any other functional is a single point on that structure, scaled to its own volume but for HSE06 and TASK. The energy of slip hasn't been checked against measurements."], "members": [{"member": "slip by 1/3[1 1 -2 0] on (0 0 0 1)", "r2SCAN": 2961.0, "PBEsol": 2857.0, "RPBE": 2685.0, "LDA": 2903.0}, {"member": "slip by 1/3[2 -1 -1 0] on (0 1 -1 1)", "r2SCAN": 2855.0, "PBEsol": 2852.0, "RPBE": 2603.0, "LDA": 2927.0}], "agreement": {"margin": 5.0, "all methods": {"on_each_member's_sign": {"agree": 2, "disagree": 0}, "on_each_pair's_order": {"agree": 0, "disagree": 1}}, "PBEsol against r2SCAN": {"on_each_member's_sign": {"agree": 2, "disagree": 0}, "on_each_pair's_order": {"agree": 0, "disagree": 0, "too_close_to_tell": 1}, "mean_difference": -53.5, "mean_absolute_difference_as_percent_of_the_mean_size": 1.8, "mean_absolute_difference_in_changes_between_members_as_percent_of_their_mean_size": 95.3}, "RPBE against r2SCAN": {"on_each_member's_sign": {"agree": 2, "disagree": 0}, "on_each_pair's_order": {"agree": 1, "disagree": 0}, "mean_difference": -264.0, "mean_absolute_difference_as_percent_of_the_mean_size": 9.1, "mean_absolute_difference_in_changes_between_members_as_percent_of_their_mean_size": 22.6}, "LDA against r2SCAN": {"on_each_member's_sign": {"agree": 2, "disagree": 0}, "on_each_pair's_order": {"agree": 0, "disagree": 1}, "mean_difference": 7.0, "mean_absolute_difference_as_percent_of_the_mean_size": 2.2, "mean_absolute_difference_in_changes_between_members_as_percent_of_their_mean_size": 122.6}}}]}